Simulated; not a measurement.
{"title": "Electromigration barriers: the Ti antisite with a vacancy in Ti5Si3", "crystal": {"formula": "Ti5Si3", "structure": "Mn5Si3 type", "space group": "P6_3/mcm (193)", "r²SCAN conventional cell's edges in Å, and its angles": [7.444, 7.444, 5.112, 90.0, 90.0, 120.0]}, "method": "Plane-wave PAW DFT in our DFT code, in a periodic cell of 144 sites, at the perfect crystal's lattice at 0 K, with no spin–orbit coupling or zero-point energy. The learned potential PET-MAD proposed the starting structures, and gives none of the values. Structures and vibrations are r²SCAN's, without spin, with 0.25 eV of Gaussian smearing and k-points about 0.24 Å⁻¹ apart. Energies are single points on an interpolated mesh that is three times as fine, extrapolated from 0.15 eV of smearing to none, each with a search for lower electronic and magnetic states at 0.41 Å⁻¹. PBEsol and RPBE take those structures, scaled to their own volumes of the crystal. The smooth cutoff's middle is 360 eV in r²SCAN and 360 eV in the others. Each energy is corrected to zero pressure, by r²SCAN's stress and bulk modulus. The vibrations of form 2, form 3, the saddle of hop 6 and the saddle of hop 12 were run separately, in 101 minutes on an H100, and aren't among its listed runs.", "lab_check": "This method missed its lab check. The main method differed from the measured values of 12 energies of vacancies' formation and migration by 12% on average; 5 elements' activation energies of self-diffusion by 3% on average; 5 elements' diffusion coefficients at high temperatures by a factor of 6.9 on average (all too low); 7 tracers' activation energies in compounds by 27% on average (5 too high); and 4 tracers' diffusion coefficients in compounds by a factor of 110 on average (all too low). Those are in Al, Co, Cu, Mo, MoSi2, Ni2Si, Ni3Al, NiAl, TiAl and W, and we found no firm value for Ru, Rh or Ir. Only the compounds' tracers were outside our limits. Compounds were taken as exactly stoichiometric, though a slight excess of one element can move their energies by more than these misses.", "our_tests": "In r²SCAN, in five or six crystals of high symmetry, cells of over twice the size moved 24 single defects' formation energies by 2% on average (0.13 eV at most), and 10 vacancies' barriers by 2% (0.08 eV). One of those cells' 9 searches for an interstitial missed its lowest form, by 0.2 eV. Denser k-points moved such energies by under 1% on average, and prefactors by up to threefold. A second search, on another potential, repeated 20 of 20 defects' barriers, and VASP's single points differed on 13 by under 1% on average (0.04 eV at most). A search can still miss a lower form or route. ", "about": "As this defect travels it carries 2 Si atoms the other way and 1 Ti atom with it. A migration barrier is the highest saddle of the lowest route found on which the defect advances without end, over the lowest form that has the same atoms, which needn't lie on that route. How much it carries depends on its number too, so the activation energy adds its formation energy, with atoms taken from or given to the bulk. That is an effective energy at 300 °C, with the chemical potentials that the bulk's single defects set at the exact composition. Rates are from classical harmonic transition-state theory, with the forms in equilibrium with each other, and are poor for barriers under about 0.15 eV. All methods use r²SCAN's vibrations of all the free atoms, in which any mode under 1.0 THz counts as that, but for a saddle's unstable one. Diffusion is that of a walk on the listed hops. A hop with no prefactor of its own takes that of r²SCAN's limiting one, and a form with no vibrations of its own takes the entropy of r²SCAN's lowest. The walk's count of parallel paths can be threefold off. The temperatures stand for a working chip, an accelerated test and the hottest step in making its wiring, at zero pressure. The current's force isn't calculated here. Lengths are in Å, volumes in Å³, charges in e and moments in μB. Directions have three indices. Bader charges are rough, and are left out where the program found their basins unstable.", "search": {"about": "The potential tried hops of near atoms of either element into an empty site, and of two in a chain where one alone fell back. The defect had to stay within about 5 Å across, with at most three further misplaced atoms or empty sites. It sought no saddle over 7 eV. r²SCAN screened the likely hops by single points, and refined the lowest routes by climbing-image elastic bands.", "on the potential": {"forms": 224, "elastic bands": 965}, "in r²SCAN": {"single points": 55, "relaxations": 19, "elastic bands": 22}}, "effective formation energy of its lowest form, eV": {"r²SCAN": 3.45, "PBEsol": 3.3, "RPBE": 3.16, "spread": "0.30 eV, or 9% of their mean size"}, "binding energy of form 1 against its parts far apart (Si vacancy and Ti on Si's site), in eV, positive if bound": {"r²SCAN": 0.3, "PBEsol": 0.31, "RPBE": 0.29}, "supercell": [[0.0, -12.8936, 0.0], [11.1662, -6.4468, 0.0], [0.0, 0.0, 15.3351]], "perfect crystal, in r²SCAN": {"Si": {}, "Ti": {}}, "forms, with energies over each method's lowest": [{"form": 1, "energy, eV": {"r²SCAN": 0.0, "PBEsol": 0.0, "RPBE": 0.0}, "in r²SCAN": {"parts": [{"part": "Si vacancy", "neighbours": {"Ti": "1 at 2.47, 4 at 2.55, 1 at 2.57, 1 at 2.72, 2 at 2.85", "Si": "2 at 3.07"}, "neighbours in the perfect cell": {"Ti": "2 at 2.56, 4 at 2.63, 1 at 2.66, 2 at 2.76", "Si": "2 at 3.02"}}, {"part": "Ti on Si's site", "neighbours": {"Ti": "5 at 2.65, 1 at 2.71, 1 at 2.73, 2 at 2.88", "Si": "2 at 2.79"}}], "the parts' distances from each other, from an antisite's lattice site": [3.97], "structure": {"elements, in order": "Si52Ti91", "positions": [[9.7113, -8.9433, 1.2315], [5.9976, -10.3798, 1.286], [5.2129, -8.9772, 3.8336], [10.3571, -12.8784, 1.4266], [0.816, -6.4463, 8.9657], [9.7122, -8.9437, 6.4359], [5.9981, -10.3801, 6.3814], [5.1811, -8.9753, 8.9512], [8.9036, -10.3654, 8.9741], [10.3582, -12.8786, 6.2412], [0.8157, -6.4461, 14.0377], [9.7075, -8.9744, 11.5013], [5.9839, -10.3677, 11.5012], [5.1806, -8.9752, 14.051], [8.9034, -10.3654, 14.0284], [10.3675, -12.8933, 11.5014], [8.2543, -6.4706, 3.8342], [5.977, -15.4354, 1.277], [2.2528, -3.9162, 1.2911], [1.4586, -2.5234, 3.8331], [5.1733, -3.929, 3.8337], [6.6453, -6.4679, 1.2998], [8.2494, -6.4486, 8.9538], [5.9775, -15.4354, 6.3904], [2.254, -3.9163, 6.3786], [1.4587, -2.524, 8.9406], [5.1811, -3.9199, 8.9403], [6.6461, -6.4685, 6.3664], [8.249, -6.4482, 14.0488], [5.9876, -15.4163, 11.5012], [2.2675, -3.9192, 11.5016], [1.4582, -2.5239, 14.0618], [5.1807, -3.9199, 14.0625], [6.6395, -6.4444, 11.5012], [4.5237, -12.8921, 3.8339], [2.2717, -8.9755, 1.2683], [9.7024, -16.8123, 1.2671], [8.8872, -15.4199, 3.8336], [1.4689, -10.3646, 3.8336], [2.9261, -12.8878, 1.2797], [4.5257, -12.8939, 8.9444], [2.272, -8.9755, 6.3995], [9.7026, -16.8125, 6.4006], [8.9001, -15.4185, 8.9413], [1.4593, -10.363, 8.9328], [2.9265, -12.8877, 6.3875], [4.5254, -12.894, 14.0583], [2.2644, -8.9714, 11.5014], [9.7073, -16.8134, 11.5014], [8.8999, -15.4184, 14.0611], [1.4591, -10.363, 14.0698], [2.9151, -12.8937, 11.5012], [7.5076, -8.6598, 2.5576], [-0.0044, -4.3138, -0.0005], [-0.0883, -4.1956, 2.5457], [7.4355, -8.5999, -0.0007], [9.0473, -12.83, 3.8338], [8.365, -11.2784, 1.1851], [4.6662, -8.0771, 1.2712], [6.5044, -11.2808, 3.8338], [10.2724, -8.0151, 3.8338], [1.8823, -6.4477, 1.2489], [7.4361, -8.6, 7.6675], [-0.0858, -4.1956, 5.1228], [-0.0038, -4.3142, 7.6687], [7.5087, -8.6617, 5.1087], [9.3279, -12.8928, 8.9107], [8.3657, -11.2788, 6.4822], [4.6668, -8.0775, 6.3962], [6.5139, -11.2845, 8.9472], [10.2357, -8.0607, 8.9522], [1.8826, -6.4477, 6.4192], [7.4404, -8.5947, 12.7756], [0.0072, -4.2952, 10.223], [0.0069, -4.2951, 12.7798], [7.4405, -8.5948, 10.227], [9.3278, -12.8928, 14.0925], [8.3734, -11.2879, 11.5012], [4.654, -8.0587, 11.5012], [6.5136, -11.2845, 14.055], [10.2352, -8.0605, 14.0503], [1.8689, -6.4453, 11.5017], [3.7161, -2.1499, 2.5548], [7.4406, -4.3088, 0.0008], [7.4415, -4.3128, 2.5565], [3.7201, -2.1474, 0.0], [5.6046, -6.4534, 3.8333], [4.6485, -4.8516, 1.2764], [0.9382, -1.5903, 1.2698], [2.7868, -4.8788, 3.8346], [6.4959, -14.5201, 3.8337], [9.3106, -6.4302, 1.2652], [3.7209, -2.1471, 7.6676], [7.4417, -4.3126, 5.1109], [7.4408, -4.3093, 7.6666], [3.7161, -2.1502, 5.1127], [5.5812, -6.449, 8.9356], [4.6495, -4.8518, 6.3913], [0.9387, -1.5901, 6.3974], [2.7937, -4.829, 8.9438], [6.5143, -14.5006, 8.9428], [9.3113, -6.4306, 6.4024], [3.7227, -2.1488, 12.7788], [7.4433, -4.2951, 10.2234], [7.443, -4.295, 12.779], [3.7228, -2.1489, 10.2238], [5.5808, -6.4489, 14.0666], [4.6551, -4.8323, 11.5013], [0.9296, -1.61, 11.5013], [2.7933, -4.829, 14.0597], [6.514, -14.5006, 14.0596], [9.307, -6.4466, 11.5013], [-0.0074, -8.6303, 2.5469], [3.7296, -10.7445, -0.0016], [3.7298, -10.7394, 2.5548], [-0.0076, -8.5732, -0.0001], [1.8608, -12.8906, 3.8338], [0.9282, -11.2873, 1.2789], [8.3546, -14.5112, 1.2682], [10.2364, -17.7336, 3.8336], [2.8077, -7.9924, 3.8337], [5.6, -12.9036, 1.2803], [-0.0073, -8.5732, 7.6678], [3.7299, -10.7392, 5.1125], [3.7299, -10.7445, 7.6689], [-0.0072, -8.6307, 5.1207], [1.8609, -12.8908, 8.9458], [0.9285, -11.2873, 6.3885], [8.3551, -14.5112, 6.3993], [10.2368, -17.7285, 8.9445], [2.7982, -8.0592, 8.9544], [5.6003, -12.9037, 6.3872], [0.0009, -8.5988, 12.7822], [3.7194, -10.7441, 10.2247], [3.7193, -10.7442, 12.7777], [0.0009, -8.599, 10.2208], [1.8606, -12.8908, 14.0566], [0.9305, -11.2807, 11.5012], [8.3771, -14.502, 11.5011], [10.2365, -17.7283, 14.0583], [2.7978, -8.0589, 14.0484], [5.579, -12.8926, 11.5013], [0.6108, -6.4, 3.8338]]}}}, {"form": 2, "energy, eV": {"r²SCAN": 0.05, "PBEsol": 0.05, "RPBE": 0.06}, "in r²SCAN": {"parts": ["Si vacancy", "Ti on Si's site"], "the parts' distances from each other, from an antisite's lattice site": [3.88], "its vibrations' entropy over form 1's, with thermal expansion, in k": -0.1, "its share of these defects at 300 °C": 0.37}}, {"form": 3, "energy, eV": {"r²SCAN": 0.13, "PBEsol": 0.1, "RPBE": 0.09}, "in r²SCAN": {"parts": ["Si vacancy", "Ti on Si's site"], "the parts' distances from each other, from an antisite's lattice site": [3.97], "its vibrations' entropy over form 1's, with thermal expansion, in k": 0.0, "its share of these defects at 300 °C": 0.04}}, {"form": 4, "energy, eV": {"r²SCAN": 0.26, "PBEsol": 0.27, "RPBE": 0.24}, "in r²SCAN": {"parts": ["Si vacancy", {"part": "Ti on Si's site", "moment": 0.18}], "the parts' distances from each other, from an antisite's lattice site": [5.2]}}, {"form": 5, "energy, eV": {"r²SCAN": 0.32, "PBEsol": 0.31, "RPBE": 0.3}, "in r²SCAN": {"parts": ["Si vacancy", "Ti on Si's site"], "the parts' distances from each other, from an antisite's lattice site": [5.11]}}, {"form": 6, "energy, eV": {"r²SCAN": 0.55, "PBEsol": 0.46, "RPBE": 0.51}, "in r²SCAN": {"parts": ["Si vacancy", {"part": "Ti on Si's site", "moment": 0.35}], "the parts' distances from each other, from an antisite's lattice site": [3.02], "other atoms far off any site, with that distance": [["Ti", 0.89]]}}, {"form": 7, "energy, eV": {"r²SCAN": 0.56, "PBEsol": 0.53, "RPBE": 0.57}, "in r²SCAN": {"parts": ["Si vacancy", {"part": "Ti on Si's site", "moment": -0.21}], "the parts' distances from each other, from an antisite's lattice site": [3.02]}}, {"form": 8, "energy, eV": {"r²SCAN": 2.4, "PBEsol": 2.4, "RPBE": 2.24}, "in r²SCAN": {"parts": [{"part": "Ti vacancy", "site's multiplicity and symmetry": "4, 3.2"}, {"part": "Si on Ti's site", "site's multiplicity and symmetry": "4, 3.2"}, {"part": "Ti on Si's site", "moment": 0.12}, {"part": "Ti on Si's site", "moment": 0.52}, {"part": "Ti on Si's site", "moment": 0.48}], "the parts' distances from each other, from an antisite's lattice site": [2.56, 2.63, 2.63, 2.63, 2.63, 2.63, 2.63, 3.97, 3.97, 3.97], "other atoms far off any site, with that distance": [["Ti", 0.79], ["Si", 0.72], ["Ti", 0.7], ["Ti", 0.69]]}}, {"form": 9, "energy, eV": {"r²SCAN": 2.6, "PBEsol": 2.46, "RPBE": 2.36}, "in r²SCAN": {"parts": ["Si vacancy", "Si vacancy", "Ti on Si's site", {"part": "Si interstitial", "neighbours": {"Ti": "1 at 2.45, 1 at 2.49, 1 at 2.53, 1 at 2.60, 1 at 2.63, 1 at 2.66, 1 at 2.91", "Si": "1 at 2.81"}}], "dumbbell": "Si and Ti share Ti's site, 2.63 Å apart along about ⟨10-2⟩.", "the parts' distances from each other, from an antisite's lattice site": [5.11, 3.88, 4.16, 3.88, 2.73, 2.74], "other atoms far off any site, with that distance": [["Ti", 1.21]]}}, {"form": 10, "energy, eV": {"r²SCAN": 2.61, "PBEsol": 2.56, "RPBE": 2.37}, "in r²SCAN": {"parts": ["Si vacancy", "Si vacancy", "Ti on Si's site", {"part": "Si interstitial", "neighbours": {"Ti": "1 at 2.38, 2 at 2.41, 2 at 2.47, 1 at 2.51, 1 at 2.87"}}], "the parts' distances from each other, from an antisite's lattice site": [5.05, 3.88, 3.12, 3.88, 3.12, 2.95]}}, {"form": 11, "energy, eV": {"r²SCAN": 2.92, "PBEsol": 2.86, "RPBE": 2.72}, "in r²SCAN": {"parts": ["Si vacancy", "Si vacancy", "Ti on Si's site", {"part": "Si interstitial", "neighbours": {"Ti": "2 at 2.42, 2 at 2.45, 1 at 2.51, 1 at 2.59, 1 at 2.80"}}], "the parts' distances from each other, from an antisite's lattice site": [3.88, 5.11, 4.56, 3.88, 2.96, 2.9], "other atoms far off any site, with that distance": [["Ti", 0.62]]}}, {"form": 12, "energy, eV": {"r²SCAN": 3.02, "PBEsol": 2.92, "RPBE": 2.75}, "in r²SCAN": {"parts": ["Si vacancy", {"part": "Ti vacancy", "site's multiplicity and symmetry": "6, m2m"}, "Ti on Si's site", "Ti on Si's site", {"part": "Si interstitial", "neighbours": {"Ti": "2 at 2.51, 2 at 2.56, 2 at 2.64, 1 at 3.05"}}], "the parts' distances from each other, from an antisite's lattice site": [2.56, 5.05, 3.88, 2.72, 2.56, 2.76, 1.43, 3.88, 2.81, 2.78]}}, {"form": 13, "energy, eV": {"r²SCAN": 3.1, "PBEsol": 3.03, "RPBE": 2.83}, "in r²SCAN": {"parts": ["Si vacancy", {"part": "Ti vacancy", "site's multiplicity and symmetry": "4, 3.2"}, {"part": "Ti on Si's site", "moment": 0.57}, {"part": "Ti on Si's site", "moment": 0.53}, {"part": "Si interstitial", "neighbours": {"Ti": "1 at 2.48, 2 at 2.50, 2 at 2.56, 2 at 2.62, 1 at 2.87", "Si": "1 at 2.90"}}], "dumbbell": "Si and Ti share Ti's site, 2.62 Å apart along about ⟨10-2⟩.", "the parts' distances from each other, from an antisite's lattice site": [4.47, 5.11, 3.88, 4.2, 2.63, 2.63, 3.73, 3.88, 2.79, 2.74], "other atoms far off any site, with that distance": [["Ti", 1.17], ["Ti", 0.63]]}}], "hops, with energies likewise": [{"hop": 1, "from form": 6, "to form": 7, "moves": ["Ti goes 0.83 Å, from off the sites to Si's site"], "saddle, eV": {"r²SCAN": 0.63, "PBEsol": 0.56, "RPBE": 0.59}}, {"hop": 2, "from form": 3, "to form": 1, "moves": ["Ti goes 2.48 Å, from Si's site to Ti's site", "Ti goes 2.41 Å, from Ti's site to Si's site"], "saddle, eV": {"r²SCAN": 0.75, "PBEsol": 0.74, "RPBE": 0.77}}, {"hop": 3, "from form": 4, "to form": 4, "moves": ["Ti goes 2.28 Å, from Si's site to Ti's site", "Ti goes 2.28 Å along about ⟨1-22⟩, from Ti's site to Si's site"], "saddle, eV": {"r²SCAN": 0.82, "PBEsol": 0.74, "RPBE": 0.84}}, {"hop": 4, "from form": 2, "to form": 2, "moves": ["Ti goes 2.85 Å, from Si's site to Ti's site", "Ti goes 2.58 Å along about ⟨120⟩, from Ti's site to Si's site"], "saddle, eV": {"r²SCAN": 1.73, "PBEsol": 1.66, "RPBE": 1.64}}, {"hop": 5, "from form": 3, "to form": 2, "moves": ["Si goes 3.09 Å along about ⟨012⟩, from Si's site to Si's site"], "saddle, eV": {"r²SCAN": 2.32, "PBEsol": 2.26, "RPBE": 2.15}, "r²SCAN Vineyard prefactor from form 1, THz": 62.0}, {"hop": 6, "from form": 1, "to form": 4, "moves": ["Si goes 3.1 Å along about ⟨11-2⟩, from Si's site to Si's site"], "saddle, eV": {"r²SCAN": 2.4, "PBEsol": 2.29, "RPBE": 2.21}, "r²SCAN Vineyard prefactor from form 1, THz": 110.0}, {"hop": 7, "from form": 8, "to form": 1, "moves": ["Si goes 2.37 Å along about ⟨111⟩, from Ti's site to Si's site", "Ti goes 1.87 Å, from Si's site to Ti's site", "Ti goes 1.86 Å, from Si's site to Ti's site"], "saddle, eV": {"r²SCAN": 2.51, "PBEsol": 2.45, "RPBE": 2.3}}, {"hop": 8, "from form": 8, "to form": 8, "moves": ["Si goes 1.23 Å along about ⟨1-10⟩"], "saddle, eV": {"r²SCAN": 2.6, "PBEsol": 2.54, "RPBE": 2.42}}, {"hop": 9, "from form": 7, "to form": 5, "moves": ["Si goes 3.17 Å along about ⟨10-2⟩, from Si's site to Si's site"], "saddle, eV": {"r²SCAN": 2.89, "PBEsol": 2.66, "RPBE": 2.64}}, {"hop": 10, "from form": 2, "to form": 9, "moves": ["Si goes 2.76 Å along about ⟨011⟩, from Si's site to off the sites", "Ti goes 1.29 Å, from Ti's site to off the sites"], "saddle, eV": {"r²SCAN": 2.99, "PBEsol": 2.8, "RPBE": 2.72}}, {"hop": 11, "from form": 2, "to form": 12, "moves": ["Si goes 2.69 Å, from Si's site to off the sites", "Ti goes 2.62 Å, from Ti's site to Si's site"], "saddle, eV": {"r²SCAN": 3.17, "PBEsol": 2.9, "RPBE": 2.89}, "r²SCAN Vineyard prefactor from form 1, THz": 470.0}, {"hop": 12, "from form": 12, "to form": 10, "moves": ["Ti goes 2.37 Å, from Si's site to Ti's site"], "saddle, eV": {"r²SCAN": 3.13, "PBEsol": 3.07, "RPBE": 2.89}, "r²SCAN Vineyard prefactor from form 1, THz": 11.0}, {"hop": 13, "from form": 13, "to form": 9, "moves": ["Ti goes 1.94 Å along about ⟨021⟩, from Si's site to Ti's site"], "saddle, eV": {"r²SCAN": 3.16, "PBEsol": 3.06, "RPBE": 2.89}}, {"hop": 14, "from form": 6, "to form": 7, "moves": ["Ti goes 2.56 Å along about ⟨001⟩, from Ti's site to Ti's site", "Ti goes 2.42 Å, from Ti's site to Si's site", "Ti goes 2.21 Å, from off the sites to Ti's site"], "saddle, eV": {"r²SCAN": 3.25, "PBEsol": 3.08, "RPBE": 2.99}}, {"hop": 15, "from form": 11, "to form": 13, "moves": ["Ti goes 2.13 Å, from Ti's site to Si's site"], "saddle, eV": {"r²SCAN": 3.32, "PBEsol": 3.15, "RPBE": 3.05}}], "directions": {"in the basal plane": {"the hops in one period of r²SCAN's route, each in some orientation and sense": [11, 12, 12, 11, 5, 2, 7, 8, 7, 2, 5, 4, 11, 12, 12, 11, 4], "limiting hop": {"r²SCAN": 11, "PBEsol": 12, "RPBE": 11}, "migration barrier, eV": {"r²SCAN": 3.17, "PBEsol": 3.07, "RPBE": 2.89, "spread": "0.28 eV, or 9% of their mean size"}, "activation energy, with its formation, eV": {"r²SCAN": 6.62, "PBEsol": 6.37, "RPBE": 6.05, "spread": "0.57 eV, or 9% of their mean size"}, "r²SCAN migration volume": 1.4, "rates": {"r²SCAN unstable mode, i THz": 2.4, "r²SCAN Vineyard prefactor from form 1, in the fixed cell, THz": 470.0, "prefactor with thermal expansion, as used, THz": 700.0, "prefactor in a method with another limiting hop or lowest form, from r²SCAN's vibrations of those, with thermal expansion, as used, THz": {"PBEsol": 160.0}, "log10 of the passages over one such saddle each way, per second, over the number of defects in the lowest form": {"100 °C": {"r²SCAN": -28.0, "PBEsol": -27.2, "RPBE": -24.2, "spread": 3.8}, "300 °C": {"r²SCAN": -13.0, "PBEsol": -12.8, "RPBE": -10.6, "spread": 2.4}, "400 °C": {"r²SCAN": -8.9, "PBEsol": -8.7, "RPBE": -6.8, "spread": 2.1}}}, "log10 of the defect's own diffusion coefficient at 300 °C, in cm²/s": {"r²SCAN": -29.0, "PBEsol": -28.3, "RPBE": -26.8}, "limiting saddle, in r²SCAN": {"moving atoms": [{"element": "Si", "off the straight line": 0.78, "neighbours": {"Ti": "1 at 2.60, 1 at 2.71, 2 at 2.80, 2 at 2.91, 1 at 2.96, 1 at 3.20", "Si": "1 at 3.13, 1 at 3.17"}}, {"element": "Ti", "off the straight line": 0.04, "neighbours": {"Ti": "1 at 2.57, 1 at 2.60, 2 at 2.63, 1 at 2.75, 1 at 2.79, 1 at 2.81, 1 at 3.08", "Si": "1 at 2.70, 1 at 2.71, 1 at 3.18"}}], "structure": {"elements, in order": "Si52Ti91", "positions": [[9.6655, -8.924, 1.1518], [6.0018, -10.3915, 1.2863], [5.1681, -8.9607, 3.8198], [8.8423, -10.3538, 3.9516], [10.4071, -12.8891, 1.4292], [0.8188, -6.4554, 8.9598], [9.6924, -8.9679, 6.3767], [5.9936, -10.3797, 6.4133], [5.1829, -8.991, 8.9574], [8.9052, -10.3691, 8.9605], [10.4152, -12.8894, 6.2558], [0.819, -6.4648, 13.9879], [9.7166, -8.976, 11.4813], [5.9862, -10.3798, 11.506], [5.1823, -9.0023, 14.0197], [8.9074, -10.3604, 14.0803], [10.3737, -12.8974, 11.5189], [8.2217, -6.4203, 3.8213], [6.017, -15.4274, 1.2687], [1.4256, -2.4838, 3.7283], [3.5117, -4.8759, 3.8022], [6.6252, -6.4539, 1.3201], [8.2519, -6.4455, 8.9453], [5.9934, -15.4097, 6.3721], [2.2494, -3.9079, 6.4969], [1.4703, -2.555, 8.8772], [5.1848, -3.9289, 8.9373], [6.612, -6.4298, 6.3777], [8.2513, -6.4507, 14.0265], [5.9833, -15.4254, 11.5027], [2.2744, -3.945, 11.5001], [1.4782, -2.5573, 14.1841], [5.1928, -3.9367, 14.0449], [6.6481, -6.45, 11.4962], [4.5123, -12.922, 3.8511], [2.2885, -9.015, 1.2476], [9.7103, -16.7969, 1.2883], [8.9083, -15.4344, 3.8266], [1.4759, -10.3598, 3.8404], [2.9441, -12.9212, 1.325], [4.5299, -12.9058, 8.9604], [2.28, -8.9877, 6.396], [9.7027, -16.8032, 6.3558], [8.9045, -15.4147, 8.9353], [1.4561, -10.3769, 8.9328], [2.9187, -12.9117, 6.3585], [4.5324, -12.9227, 14.0632], [2.2651, -8.9925, 11.4897], [9.7098, -16.8194, 11.4908], [8.9086, -15.4188, 14.0611], [1.4644, -10.3797, 14.0814], [2.9125, -12.9159, 11.4973], [7.4669, -8.6132, 2.5542], [0.0104, -4.3335, 0.002], [-0.2427, -4.1531, 2.5439], [7.4072, -8.5811, -0.0179], [9.2257, -12.8966, 3.8311], [8.3725, -11.2912, 1.2962], [4.6942, -8.1288, 1.2277], [6.48, -11.2909, 3.8518], [10.2003, -8.0134, 3.8182], [1.9803, -6.5019, 1.125], [7.4431, -8.5874, 7.6742], [0.0164, -4.2545, 5.1237], [-0.0317, -4.3309, 7.6615], [7.4084, -8.57, 5.1269], [9.3237, -12.8921, 8.9259], [8.3706, -11.3023, 6.4312], [4.6783, -8.1006, 6.4318], [6.5217, -11.2992, 8.9561], [10.2459, -8.0594, 8.9385], [1.9339, -6.4556, 6.4655], [7.4526, -8.6078, 12.7638], [0.0138, -4.3027, 10.2253], [0.0104, -4.2757, 12.7879], [7.4467, -8.6016, 10.2224], [9.3306, -12.894, 14.0953], [8.3812, -11.2892, 11.5094], [4.6551, -8.0667, 11.4938], [6.5269, -11.3109, 14.0588], [10.2475, -8.0447, 14.0073], [1.8707, -6.4665, 11.4806], [3.8343, -2.2376, 2.6199], [7.4536, -4.323, 0.0011], [7.4123, -4.2754, 2.5544], [3.7267, -2.1806, 0.0467], [5.5829, -6.4511, 3.8511], [4.6385, -4.8984, 1.2401], [0.8734, -1.5279, 1.3109], [2.2101, -3.9562, 1.6052], [6.5484, -14.4596, 3.8251], [9.2845, -6.4176, 1.2595], [3.7468, -2.1357, 7.6504], [7.3959, -4.2713, 5.0983], [7.447, -4.3006, 7.6491], [3.7164, -2.2327, 5.1204], [5.5785, -6.4595, 8.9368], [4.6333, -4.836, 6.3609], [0.9483, -1.6529, 6.3033], [2.8019, -4.8487, 8.9686], [6.514, -14.5123, 8.9362], [9.2928, -6.4385, 6.3841], [3.7049, -2.1667, 12.7908], [7.446, -4.2961, 10.2137], [7.452, -4.2961, 12.7731], [3.7148, -2.1666, 10.2201], [5.5789, -6.471, 14.0525], [4.6622, -4.8437, 11.4928], [0.9426, -1.6374, 11.5072], [2.8131, -4.8662, 14.0655], [6.5189, -14.5234, 14.059], [9.3136, -6.4498, 11.4854], [0.0402, -8.5935, 2.5625], [3.7421, -10.7789, -0.0015], [3.7339, -10.7542, 2.5614], [0.009, -8.5668, -0.0011], [1.8627, -12.8687, 3.8468], [0.9364, -11.2985, 1.2881], [8.3865, -14.4876, 1.2576], [10.2459, -17.7374, 3.8261], [2.7939, -7.9897, 3.8324], [5.6104, -12.9029, 1.2796], [0.0019, -8.5799, 7.6519], [3.737, -10.7493, 5.1154], [3.7226, -10.7678, 7.6695], [0.0307, -8.5804, 5.0892], [1.8582, -12.9103, 8.9388], [0.9266, -11.296, 6.3861], [8.3835, -14.4819, 6.3913], [10.231, -17.7228, 8.9243], [2.7969, -8.076, 8.9505], [5.5944, -12.8908, 6.4014], [0.0037, -8.6211, 12.7761], [3.7199, -10.7635, 10.224], [3.7165, -10.7729, 12.7749], [0.0, -8.6012, 10.2143], [1.8633, -12.9049, 14.0559], [0.9274, -11.301, 11.501], [8.3773, -14.505, 11.4982], [10.2384, -17.7315, 14.0656], [2.8029, -8.0815, 14.0238], [5.5804, -12.9052, 11.5062], [0.918, -6.1736, 3.7315]]}}}, "along c": {"the hops in one period of r²SCAN's route, each in some orientation and sense": [5, 4, 5, 5, 4, 5], "limiting hop": {"r²SCAN": 5, "PBEsol": 5, "RPBE": 5}, "migration barrier, eV": {"r²SCAN": 2.32, "PBEsol": 2.26, "RPBE": 2.15, "spread": "0.16 eV, or 7% of their mean size"}, "form 1 isn't on this route, whose barrier from its own lowest form is, in eV": {"r²SCAN": 2.26, "PBEsol": 2.2, "RPBE": 2.09}, "activation energy, with its formation, eV": {"r²SCAN": 5.77, "PBEsol": 5.55, "RPBE": 5.31, "spread": "0.46 eV, or 8% of their mean size"}, "r²SCAN migration volume": 2.3, "rates": {"r²SCAN unstable mode, i THz": 4.8, "r²SCAN Vineyard prefactor from form 1, in the fixed cell, THz": 62.0, "prefactor with thermal expansion, as used, THz": 120.0, "log10 of the passages over one such saddle each way, per second, over the number of defects in the lowest form": {"100 °C": {"r²SCAN": -17.2, "PBEsol": -16.4, "RPBE": -15.0, "spread": 2.2}, "300 °C": {"r²SCAN": -6.3, "PBEsol": -5.7, "RPBE": -4.8, "spread": 1.5}, "400 °C": {"r²SCAN": -3.3, "PBEsol": -2.8, "RPBE": -2.0, "spread": 1.3}}}, "log10 of the defect's own diffusion coefficient at 300 °C, in cm²/s": {"r²SCAN": -21.9, "PBEsol": -21.2, "RPBE": -20.4}, "limiting saddle, in r²SCAN": {"moving atoms": [{"element": "Si", "off the straight line": 0.24, "neighbours": {"Ti": "1 at 2.43, 1 at 2.45, 1 at 2.56, 1 at 2.59, 1 at 2.90"}}], "structure": {"elements, in order": "Si52Ti91", "positions": [[9.6569, -8.9293, 1.0838], [5.9736, -10.3613, 1.3199], [5.182, -8.9755, 3.7919], [8.831, -10.3211, 4.0857], [10.4088, -12.9134, 1.3485], [0.822, -6.4327, 8.965], [9.6953, -8.9691, 6.3378], [5.9701, -10.3533, 6.4337], [5.1784, -8.9776, 8.9292], [8.908, -10.3652, 8.9779], [10.4164, -12.8318, 6.1877], [0.8239, -6.4381, 14.0807], [9.7124, -8.9769, 11.4773], [5.9837, -10.3722, 11.5239], [5.175, -8.9884, 14.0213], [8.9315, -10.3591, 14.1131], [10.3659, -12.8885, 11.4966], [8.2773, -6.459, 3.8159], [5.9814, -15.4398, 1.202], [1.7627, -3.3799, 2.6751], [5.2296, -3.9105, 3.9107], [6.6338, -6.448, 1.2952], [8.2457, -6.4377, 8.9423], [5.9684, -15.4108, 6.3149], [2.2887, -3.9331, 6.4726], [1.4668, -2.5306, 8.9482], [5.1839, -3.9108, 8.977], [6.653, -6.43, 6.4315], [8.2404, -6.4464, 14.0322], [5.9892, -15.4123, 11.4872], [2.2642, -3.9144, 11.4984], [1.4539, -2.5173, 14.0003], [5.1749, -3.9257, 14.1105], [6.6444, -6.4428, 11.5056], [4.4889, -12.9081, 3.8941], [2.2798, -8.9603, 1.2393], [9.7116, -16.8183, 1.2813], [8.9029, -15.4292, 3.7958], [1.4619, -10.4122, 3.8512], [2.9183, -12.9093, 1.2451], [4.5301, -12.8952, 8.957], [2.2693, -8.9853, 6.4012], [9.7134, -16.7996, 6.4194], [8.9072, -15.4029, 8.9198], [1.4574, -10.3585, 8.9402], [2.9079, -12.9122, 6.3438], [4.5206, -12.9255, 14.1116], [2.2656, -8.9771, 11.4909], [9.7119, -16.8081, 11.5175], [8.9099, -15.4221, 14.0309], [1.464, -10.3682, 14.0667], [2.915, -12.9028, 11.4945], [7.5157, -8.6385, 2.5562], [0.1871, -4.2598, 0.0688], [-0.5027, -4.235, 2.5145], [7.3867, -8.5877, -0.0234], [9.1645, -12.8819, 3.7931], [8.3191, -11.3215, 1.2658], [4.661, -8.0597, 1.259], [6.4779, -11.2976, 3.8872], [10.2827, -8.0645, 3.7749], [1.9867, -6.3845, 1.204], [7.4543, -8.593, 7.6887], [0.1768, -4.0497, 5.0056], [-0.0151, -4.2932, 7.6513], [7.39, -8.5483, 5.1413], [9.3352, -12.881, 8.9069], [8.3521, -11.2661, 6.4836], [4.6456, -8.0238, 6.3759], [6.5203, -11.2892, 8.9702], [10.2373, -8.056, 8.9279], [1.8989, -6.4622, 6.4271], [7.4543, -8.6059, 12.7687], [0.0084, -4.2973, 10.2246], [0.0008, -4.3062, 12.7954], [7.4355, -8.5962, 10.2296], [9.3436, -12.8964, 14.0776], [8.3785, -11.2819, 11.5212], [4.652, -8.0534, 11.4928], [6.5241, -11.3017, 14.0764], [10.2349, -8.0399, 13.9929], [1.8659, -6.4463, 11.5099], [3.8594, -2.1117, 2.5552], [7.4581, -4.312, -0.0073], [7.4338, -4.2956, 2.5497], [3.6042, -2.268, 0.0533], [5.6393, -6.4535, 3.8531], [4.6251, -4.8317, 1.3187], [0.8456, -1.5006, 1.1397], [3.0236, -5.1184, 4.0616], [6.5175, -14.4953, 3.7953], [9.2955, -6.4301, 1.2619], [3.7371, -2.1347, 7.6553], [7.4894, -4.304, 5.1177], [7.4348, -4.271, 7.6724], [3.5569, -2.215, 5.0582], [5.5771, -6.4429, 8.9579], [4.6803, -4.8314, 6.4494], [0.8944, -1.5707, 6.4901], [2.7987, -4.8216, 8.9768], [6.5176, -14.4946, 8.9274], [9.3144, -6.4341, 6.3971], [3.739, -2.1602, 12.8001], [7.4578, -4.2848, 10.2248], [7.4317, -4.2889, 12.7761], [3.7251, -2.1449, 10.2286], [5.572, -6.4565, 14.059], [4.6583, -4.8275, 11.5224], [0.9328, -1.618, 11.4873], [2.8232, -4.8841, 13.9584], [6.5214, -14.5146, 14.0393], [9.3114, -6.4446, 11.4892], [0.0224, -8.6369, 2.544], [3.7375, -10.7473, -0.0012], [3.7033, -10.7671, 2.554], [-0.0014, -8.5919, -0.0119], [1.8227, -12.9678, 3.8207], [0.9406, -11.2807, 1.2819], [8.3674, -14.5198, 1.2253], [10.2402, -17.7349, 3.8384], [2.7807, -8.0563, 3.8254], [5.5943, -12.8969, 1.3052], [0.0004, -8.5515, 7.6583], [3.7278, -10.737, 5.1156], [3.7116, -10.764, 7.6719], [-0.0087, -8.618, 5.1011], [1.8636, -12.8912, 8.9372], [0.929, -11.2889, 6.4008], [8.3698, -14.4813, 6.3703], [10.2378, -17.7231, 8.9518], [2.7951, -8.0581, 8.9487], [5.5732, -12.8833, 6.3999], [0.0136, -8.5882, 12.7793], [3.7261, -10.7472, 10.2265], [3.7159, -10.7662, 12.7793], [-0.0036, -8.5909, 10.2153], [1.8643, -12.8868, 14.0377], [0.9313, -11.2863, 11.5016], [8.3769, -14.4948, 11.4859], [10.2444, -17.7419, 14.0668], [2.7967, -8.0671, 14.0313], [5.5764, -12.8955, 11.5183], [0.735, -6.3426, 3.733]]}}}}, "for reference, copper's vacancy, calculated alike": {"migration barrier, eV": {"r²SCAN": 0.81, "PBEsol": 0.82, "RPBE": 0.69}, "activation energy, with its formation, eV": {"r²SCAN": 1.96, "PBEsol": 2.07, "RPBE": 1.68}}, "doubts": ["Some of these results are doubtful; see the notes after them."], "notes_on_the_results": {"doubts": ["The potential's search left paths untried or unsettled that might be lower in the basal plane.", "The search found other magnetic states, lower by up to 0.16 eV in r²SCAN. Their energies are used, but their structures weren't relaxed again. r²SCAN tends to overstate metals' magnetism."]}, "run_times": ["r²SCAN relaxation of the crystal, and its stresses in each functional, in our DFT code (16 atoms): 143 s on 16 vCPUs (AMD EPYC).", "r²SCAN relaxation in our DFT code (144 atoms): 18 s on 16 vCPUs (AMD EPYC).", "r²SCAN single point, with a search for lower electronic states, in our DFT code (144 atoms): 636 s on 16 vCPUs (AMD EPYC).", "PBEsol single point, with a search for lower electronic states, in our DFT code (144 atoms): 350 s on 16 vCPUs (AMD EPYC).", "RPBE single point, with a search for lower electronic states, in our DFT code (144 atoms): 393 s on 16 vCPUs (AMD EPYC).", "r²SCAN vibrations in our DFT code, 5 runs (143 to 144 atoms): 18 to 1,412 s each on one H200.", "search for forms and paths on a learned potential (143 atoms): 10,637 s on 16 vCPUs (AMD EPYC).", "r²SCAN single points on proposed structures in our DFT code, 8 runs (143 atoms): 12 to 20 s each on one H200.", "r²SCAN relaxation in our DFT code, 16 runs (143 atoms): 8 to 14 s each on one H200.", "r²SCAN climbing-image elastic band in our DFT code, 16 runs (143 atoms): 26 to 54 s each on one H200.", "r²SCAN single point, with a search for lower electronic states, in our DFT code, 25 runs (143 atoms): 45 to 101 s each on one H200.", "PBEsol single point, with a search for lower electronic states, in our DFT code, 25 runs (143 atoms): 16 to 29 s each on one H200.", "RPBE single point, with a search for lower electronic states, in our DFT code, 25 runs (143 atoms): 17 to 38 s each on one H200.", "search for forms and paths on a learned potential (143 atoms): 3,699 s on 32 vCPUs (Intel Xeon).", "r²SCAN single points on proposed structures in our DFT code, 2 runs (143 atoms): 17 to 18 s each on one H100.", "r²SCAN relaxation in our DFT code, 3 runs (143 atoms): 12 to 17 s each on one H100.", "r²SCAN climbing-image elastic band in our DFT code, 6 runs (143 atoms): 34 to 59 s each on one H100.", "r²SCAN single point, with a search for lower electronic states, in our DFT code, 4 runs (143 atoms): 60 to 88 s each on one H100.", "PBEsol single point, with a search for lower electronic states, in our DFT code, 4 runs (143 atoms): 24 to 27 s each on one H100.", "RPBE single point, with a search for lower electronic states, in our DFT code, 4 runs (143 atoms): 21 to 37 s each on one H100.", "r²SCAN vibrations, for some of the atoms, in our DFT code, 9 runs (143 atoms): 156 to 226 s each on one H100."]}